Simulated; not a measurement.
{"formula": "Hg3Sb2At2", "space_group": "P-1", "property": "Bader charges", "method": {"name": "r²SCAN+rVV10, with Bader's analysis of the density", "program": "our DFT code", "known_error": "In our tests on over 100 crystals, our DFT code's and VASP's mean charges of an element differed by 0.01 e in the median, and by about 0.3 e at most, in perchlorates, where our DFT code's match a calculation with all the electrons."}, "notes": ["Sites are numbered by element in the order of the structure's list, and are given only where an element's atoms differ by 0.05 e or more.", "A Bader charge is not an oxidation state: in a salt it's usually smaller, and in an alloy it also counts how the atoms share the space.", "Our own script averages the atoms' charges, and gives any maximum of the density on a bond between two like atoms of a non-metal or metalloid to those atoms.", "The values leave out spin–orbit coupling.", "The remaining notes are on the crystal's structure and ground state.", "Nearly all the compounds of At from which the hull is built are copies of like elements' compounds, so a missing competing phase is likelier than usual.", "Spin–orbit coupling, left out unless a result names it, is strong in At. In our r²SCAN tests it raised four astatides' formation energies by 0.2 eV per At atom, lowered KAtF₄'s by as much, and narrowed the astatides' gaps by up to 0.9 eV."], "caution": "The crystal's structure or ground state is in some doubt; see the notes after the results.", "structure": {"cell": {"a": 4.613, "b": 6.675, "c": 9.248, "alpha": 97.57, "beta": 120.29, "gamma": 93.79}, "sites": [["Hg", "1a", 0, 0, 0], ["Hg", "2i", 0.1731, 0.7087, 0.3593], ["Sb", "2i", 0.2898, 0.6557, 0.0997], ["At", "2i", 0.1415, 0.7874, 0.6623]], "relaxed_in": "r²SCAN+rVV10", "starting_structure": "a guess, made by putting other elements into another crystal's structure, with its cell estimated from like compounds, by learned potentials and a fit to DFT's volumes"}, "values": {"mean_charges_e": {"Hg": 0.05, "Sb": 0.2, "At": -0.27}, "charges_of_unlike_sites_e": {"Hg1": -0.04, "Hg2": 0.09}, "mean_basin_volumes_Å3": {"Hg": 30.0, "Sb": 31.9, "At": 43.5}}, "ground_state": {"method": "r²SCAN+rVV10", "program": "our DFT code", "energy_above_hull_meV_per_atom": 19, "magnetic_order": "none"}, "notes_on_the_results": {"notes": ["The remaining notes are on the crystal's structure and ground state.", "The crystal's relaxation moved far from the starting structure.", "In r²SCAN+rVV10, a gap as narrow as this crystal's is often half the real one, or less."]}, "run_times": {"this_property": ["Our DFT code, r²SCAN+rVV10 single point with Bader charges (7 atoms, 160 k-points): 13 s on 16 vCPUs (Intel Xeon)."]}}